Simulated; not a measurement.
{"property": "segregation of a dopant, solute or vacancy to a planar fault", "host": "IrAl", "host_structure": "B2", "fault": "antiphase boundary on (1 1 0), with a shift of 1/2[1 -1 1]", "guest": "Mo on a site of Al", "series": ["Guests on sites of Al at the antiphase boundary on (1 1 0), with a shift of 1/2[1 -1 1] in B2 IrAl"], "definition": "A segregation energy is that of the cell with the guest at a site, less that with it at the reference, 11.7 Å from the fault's middle. A negative one means that the fault binds the guest. As the clean fault relaxed, its two sides moved 0.7 Å sideways from the ideal structure's.", "method": "r²SCAN, with plane waves and PAW, in a fixed periodic cell of 132 sites, in which the faults lie 23 Å apart and the guest 8.5 Å from its images. The learned potential PET-MAD, which knows no charge, relaxed 15 starts, with the guest or its neighbours pushed off each site. r²SCAN relaxed every atom, from each ideal site, keeping each start's symmetry. The plane waves faded out smoothly about a cutoff of 570 eV, with Gaussian smearing of 0.2 eV, and energies are taken to zero width. It was relaxed on 3×3×1 k-points, and its energy is on 9×8×2. The DFT code's search for lower electronic states ran on each final structure, on the coarser mesh, and included magnetic ones. PBEsol and RPBE repeated the main sites as single points on r²SCAN's structures, at 330 and 330 eV. The structures were scaled by 0.999 for PBEsol and 1.013 for RPBE, which brings the pure host to that functional's own volume. There is no spin–orbit coupling, and no vibration or temperature. Neighbours are listed out to 3.16 Å, or to 1.22 times the nearest one's distance if that is more. The ideal sites, and any forms of the potential's, were relaxed both from a moment of 2 μB on the guest and from none.", "known_errors": "These segregation energies haven't been checked against measurements. Wider or longer cells, or denser k-meshes, moved the energies of ten substitutional solutes in nonmagnetic elemental metals by 0.005 eV (5%) on average, and at most by 0.02. Larger cells weren't tried in compounds. A search with three times the starts and no symmetry changed one of 13 cases drawn at random, none of them an interstitial, by over 0.01 eV. That was Ni in TiN, by 0.06, which can leave its site in several directions. A metal's expansion is an estimate, corrected by the finer mesh's stress and a guessed stiffness, and can differ by 0.05 Å from its relaxed structure's.", "doubts": ["Some of these results are doubtful; see the notes after them."], "segregation_energy_on_the_site_nearest_the_fault's_middle_eV": {"r2SCAN": -1.15, "PBEsol": -1.331, "RPBE": -1.147}, "agreement": "The methods agree on the sign. They span 0.184, or 15% of their mean size.", "sites": [{"height_ang": 1.06, "segregation_energy_eV": {"r2SCAN": -1.15, "PBEsol": -1.331, "RPBE": -1.147}, "r2SCAN": {"without_the_guest": {"neighbours_ang": "1 Ir at 2.554, 2 Ir at 2.563, 2 Ir at 2.625, 2 Ir at 2.670, 2 Al at 2.826, 1 Al at 2.950, 2 Al at 2.994, 1 Al at 3.061", "bader_charge_e": 2.23}, "neighbours_ang": "1 Ir at 2.519, 2 Ir at 2.539, 2 Ir at 2.654, 2 Ir at 2.709, 2 Al at 2.849, 2 Al at 3.021, 1 Al at 3.048, 1 Al at 3.096", "move_off_the_site_ang": 0.07, "bader_charge_e": 1.06, "segregation_on_the_coarser_mesh_eV": -1.221}}, {"height_ang": 3.19, "segregation_energy_eV": {"r2SCAN": -0.573, "PBEsol": -0.789, "RPBE": -0.652}, "r2SCAN": {"without_the_guest": {"neighbours_ang": "2 Ir at 2.535, 2 Ir at 2.590, 2 Ir at 2.597, 2 Ir at 2.641, 1 Al at 2.950, 2 Al at 2.994, 1 Al at 2.999, 1 Al at 3.018, 1 Al at 3.061", "bader_charge_e": 2.32}, "neighbours_ang": "2 Ir at 2.528, 2 Ir at 2.612, 2 Ir at 2.623, 2 Ir at 2.733, 1 Al at 2.926, 3 Al at 3.024, 1 Al at 3.059, 1 Al at 3.091", "move_off_the_site_ang": 0.09, "bader_charge_e": 1.11, "moment_muB": 0.58, "segregation_on_the_coarser_mesh_eV": -0.614}}, {"height_ang": 5.33, "segregation_energy_eV": {"r2SCAN": -0.062}, "r2SCAN": {"without_the_guest": {"neighbours_ang": "2 Ir at 2.547, 4 Ir at 2.593, 2 Ir at 2.616, 3 Al at 2.993, 1 Al at 2.999, 1 Al at 3.005, 1 Al at 3.018", "bader_charge_e": 2.33}, "neighbours_ang": "2 Ir at 2.593, 4 Ir at 2.635, 2 Ir at 2.672, 1 Al at 2.988, 2 Al at 2.994, 1 Al at 3.005, 1 Al at 3.013, 1 Al at 3.021", "move_off_the_site_ang": 0.01, "bader_charge_e": 0.97, "moment_muB": 1.35, "segregation_on_the_coarser_mesh_eV": -0.071}}, {"height_ang": 9.57, "segregation_energy_eV": {"r2SCAN": -0.004}, "r2SCAN": {"without_the_guest": {"neighbours_ang": "2 Ir at 2.579, 6 Ir at 2.593, 4 Al at 2.994, 2 Al at 3.000", "bader_charge_e": 2.33}, "neighbours_ang": "2 Ir at 2.632, 4 Ir at 2.641, 2 Ir at 2.652, 4 Al at 2.990, 2 Al at 3.000", "move_off_the_site_ang": 0.0, "bader_charge_e": 0.92, "moment_muB": 1.48, "segregation_on_the_coarser_mesh_eV": -0.001}}, {"height_ang": 11.69, "role": "the reference", "stands_at_eV": 0.0, "r2SCAN": {"without_the_guest": {"neighbours_ang": "4 Ir at 2.588, 4 Ir at 2.593, 4 Al at 2.993, 2 Al at 2.998", "bader_charge_e": 2.33}, "neighbours_ang": "8 Ir at 2.642, 4 Al at 2.990, 2 Al at 2.998", "move_off_the_site_ang": 0.0, "bader_charge_e": 0.92, "moment_muB": 1.49}}], "relaxation_volume_at_the_reference_from_the_cell's_pressure_r2SCAN_ang3": 6.1, "clean_fault_r2SCAN": {"energy_mJ_per_m2": 576, "expansion_along_the_normal_ang": 0.19, "volume_for_each_site_ang3": 13.52}, "perfect_crystal_r2SCAN": {"space_group": "Pm-3m (221)", "unstrained_cell_to_which_the_indices_refer": {"a_ang": 2.994, "b_ang": 2.994, "c_ang": 2.994, "alpha": 90.0, "beta": 90.0, "gamma": 90.0}, "bulk_modulus_at_fixed_shape_and_sites_GPa": 250}, "structures_r2SCAN": {"about": "The atoms are those nearest the guest, in Å from it, with z along the fault's normal.", "cell_ang": [[0.0, 8.467, 0.0], [-8.981, 0.0, 0.0], [-1.497, 0.723, 23.471]], "at_a_height_of_1.06_ang": ["Mo 0.000 0.000 0.000", "Ir -0.005 1.178 -2.226", "Ir -1.507 -2.036 0.163", "Ir 1.511 -2.036 0.162", "Ir -1.494 2.187 0.145", "Ir 1.498 2.187 0.147", "Ir 1.495 -0.020 2.259", "Ir -1.495 -0.019 2.259", "Al 1.534 -0.931 -2.210", "Al -1.540 -0.932 -2.210", "Al -3.019 0.055 0.045", "Al 3.020 0.054 0.044", "Al 0.001 2.105 2.205", "Al 0.001 -2.157 2.221", "Ir -0.003 -3.064 -2.254", "Ir 3.004 1.168 -2.250", "Ir -3.007 1.169 -2.251", "Al 0.001 -4.192 0.044", "Al 1.509 3.334 -2.163", "Al -1.514 3.335 -2.163", "Al 3.001 2.097 2.198", "Al -3.001 2.097 2.197", "Al -3.006 -2.143 2.208", "Al 3.007 -2.142 2.208", "Al 0.000 -0.039 4.334", "Ir -0.003 -0.825 -4.363", "Al 1.510 1.279 -4.295", "Al -1.515 1.279 -4.298"], "at_the_reference": ["Mo 0.000 0.000 0.000", "Ir 1.529 2.154 -0.001", "Ir -1.529 -2.154 0.001", "Ir 1.530 -2.154 0.002", "Ir -1.530 2.154 -0.002", "Ir -1.528 -0.005 2.157", "Ir 1.528 0.005 -2.157", "Ir 1.527 -0.005 2.157", "Ir -1.527 0.005 -2.157", "Al 2.989 0.000 0.000", "Al -2.989 0.000 0.000", "Al 0.001 -2.108 -2.120", "Al -0.001 2.108 2.120", "Al -0.001 -2.118 2.122", "Al 0.001 2.118 -2.122", "Al 0.000 4.234 0.000", "Al 2.999 2.118 2.133", "Al -2.999 -2.118 -2.133", "Al 3.001 -2.118 -2.133", "Al -3.001 2.118 2.133", "Al 3.000 -2.127 2.134", "Al 3.001 2.127 -2.135", "Al -3.001 -2.127 2.135", "Al -3.000 2.127 -2.134", "Al -0.001 -0.010 4.262", "Al 0.001 0.010 -4.262"]}, "notes_on_the_results": {"doubts": ["The guest's moment differs by over 1 μB between sites, so their energies are of unlike magnetic states."]}, "run_times": ["r²SCAN relaxation of the perfect crystal, in the DFT code (2 atoms): 17 s on 8 vCPUs (AMD EPYC).", "a search of a boundary's structures on the learned potential PET-MAD (22 atoms): 32 s on 16 vCPUs (AMD EPYC).", "r²SCAN relaxation of a fault, with single points of it and of the perfect crystal, in the DFT code (22 atoms): 722 s on 16 vCPUs (AMD EPYC).", "a search of a guest's sites and forms on the learned potential PET-MAD (132 atoms): 43 s on 16 vCPUs (Intel Xeon).", "r²SCAN runs of the wide cell without a guest, in the DFT code, 2 runs (132 atoms): 249 to 1,190 s each on 16 vCPUs (AMD EPYC, Intel Xeon).", "r²SCAN relaxation and single point of a guest at one site, in the DFT code, 6 runs (132 atoms): 1,711 to 9,118 s each on 32 vCPUs (AMD EPYC, AMD EPYC 9755, Intel Xeon).", "r²SCAN relaxation and single point of a guest at one site, in the DFT code, 4 runs (132 atoms): 80 to 131 s each on one H100.", "PBEsol search for the perfect crystal's volume, in the DFT code (2 atoms): 5 s on 8 vCPUs (AMD EPYC).", "PBEsol single points on r²SCAN's structures, in the DFT code, 2 runs (132 atoms): 661 to 887 s each on 16 vCPUs (AMD EPYC 9755).", "PBEsol single points on r²SCAN's structures, in the DFT code (132 atoms): 51 s on one H100.", "RPBE search for the perfect crystal's volume, in the DFT code (2 atoms): 6 s on 8 vCPUs (AMD EPYC).", "RPBE single points on r²SCAN's structures, in the DFT code, 2 runs (132 atoms): 695 to 899 s each on 16 vCPUs (AMD EPYC 9755).", "RPBE single points on r²SCAN's structures, in the DFT code (132 atoms): 50 s on one H100."]}